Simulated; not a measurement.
{"material": "P-3m1 Ho₂O₂Se(01-11) on R-3m RbLuS₂(10-11)", "family": "junctions of semiconductors and insulators", "design": {"substrate": "RbLuS2", "film": "Ho2O2Se", "fit": 1}, "method": "One abrupt interface between two stoichiometric slabs in vacuum, at 0 K, with the film strained to the substrate. Indices are on the axes of each space group's standard setting. Each crystal was relaxed beforehand in r²SCAN+rVV10 in VASP. The learned potential PET-MAD ranked its faces and endings, and with D3 chose the arrangement, and but for magnetic metals and some other magnets set the film's thinning and inner displacements and each slab's far face, which DFT holds as they are. r²SCAN+rVV10 in our DFT code (PAW, 480 eV, dipole correction) relaxed up to 6 Å on each side of the interface, and the same atoms of each slab alone, for up to three pairs of endings. The values are those of the pair with the highest work of separation less the cost of its two cuts, which is the potential's less what the bare slabs gain in DFT. Band edges are those of the unstrained bulk crystals in HSE06, plus any spin–orbit shift from r²SCAN in VASP, lined up by the atoms' potentials in each slab's middle, and followed to the interface along any field there.", "check_against_measurements": {"summary": "The valence offsets were compared with published measurements on 103 pairs, whatever face was measured, and the conduction offsets on 40, many of them derived from measured gaps. They were 0.91 and 0.93 eV off (root mean square). Half of the valence offsets were within 0.38 eV, but 19 missed by over 1 eV, and the worst by 3.9 eV. Sorted afterwards, those with a face that is said to be made neutral by a partly filled plane, or with a warning of a field, did no better than predicting no change, and those with a gap of over 6 eV were about 1.2 eV off. The work and the dipole are unchecked. About a fifth of the library was added after this comparison: most of its magnets, ordered alloys and semimetals, every crystal of over 24 atoms, and those with Pr, Nd or a noble gas.", "properties": {"valence offset": {"bar": "missed, with a mean error in a change of 0.92 eV, against a bar of 0.35 and 1.76 for predicting no change", "least_change_taken_as_resolved": "0.95 eV"}, "conduction offset": {"bar": "missed, with a mean error in a change of 0.70 eV, against a bar of 0.35 and 1.42 for predicting no change", "least_change_taken_as_resolved": "0.95 eV"}}}, "known_limit": "Where our DFT code holds a lanthanide's 4f shell in the core, it uses pslibrary's PAW files with an added f projector. That projector was set by agreement with VASP, so a repeat in VASP isn't wholly independent.", "warnings": ["The 4f electrons of Ho and Lu are held in the core, as for a trivalent atom, by pslibrary's PAW files with an added f projector that was set by agreement with VASP.", "Nothing tests how far the two crystals would react in time, or whether this interface could be grown. Other faces, endings or oxygen contents can give very different values."], "caution": "Some of these results are doubtful; see the notes after them.", "substrate": {"formula": "RbLuS2", "space_group": "R-3m", "lattice_lengths_A": [3.949, 3.949, 22.801], "face": "(10-11)", "cells_in_the_ending": 2, "outer_planes_before_relaxing": "Rb, S₂ at 0.8 Å, Lu₂ at 1.7 Å, S₂ at 2.6 Å", "on_the_relaxed_bare_face": "each element's outermost atom lies at a depth of 0.0 Å for Rb, 1.0 Å for S and 2.1 Å for Lu", "hse06_gap_eV": 3.23, "r2scan_rvv10_gap_without_spin_orbit_coupling_eV": 2.69, "spin_orbit_coupling_included": true, "bare_ionisation_energy_eV": 4.67, "bare_electron_affinity_eV": 1.44}, "film": {"formula": "Ho2O2Se", "space_group": "P-3m1", "lattice_lengths_A": [3.79, 3.79, 6.744], "face": "(01-11)", "cells_in_the_ending": 1, "outer_planes_before_relaxing": "O, Ho₂Se at 0.9 Å, O at 1.7 Å, O at 3.0 Å", "on_the_relaxed_bare_face": "each element's outermost atom lies at a depth of 0.0 Å for O, 0.4 Å for Se and 0.5 Å for Ho", "note": "The lattice lengths are the unstrained crystal's, and the bare levels the strained film's.", "hse06_gap_eV": 2.96, "r2scan_rvv10_gap_without_spin_orbit_coupling_eV": 2.48, "spin_orbit_coupling_included": true, "bare_ionisation_energy_eV": 5.15, "bare_electron_affinity_eV": 2.19}, "fit": "2 cells of Ho₂O₂Se(01-11) on 2 of RbLuS₂(10-11), with [2-1-10] along [1-210], in 60.7 Å² and 118 atoms; the film is strained by +4.2% and +2.5% in the plane and −2.2% along its normal", "values": {"valence_offset_eV": 0.69, "conduction_offset_eV": 0.42, "work_of_separation_J_per_m2": 0.89, "shortest_distance_across_A": 2.2, "interface_dipole_eV": 1.17, "alignment": "staggered (type II), with the lower conduction edge in RbLuS₂ and the higher valence edge in Ho₂O₂Se"}, "standard_errors": {}, "definitions": {"valence_offset_eV": "The film's valence edge less the substrate's.", "conduction_offset_eV": "The film's conduction edge less the substrate's.", "work_of_separation_J_per_m2": "The energy to part the interface into two relaxed slabs, with the film still strained.", "shortest_distance_across_A": "The shortest distance between an atom of the substrate and one of the film.", "interface_dipole_eV": "How far joining raises the film's levels against the substrate's, from where a common vacuum level puts them."}, "search": ["the learned potential PET-MAD, with D3's dispersion, relaxed 32 placings, and has a work of separation of 0.88 J/m² for this one", "RbLuS₂(10-11) is made neutral by a partly filled outer plane, and ends, before relaxing and in 2 cells of its face, in Rb, S₂ at 0.8 Å, Lu₂ at 1.7 Å, S₂ at 2.6 Å", "Ho₂O₂Se ends, before relaxing and in one cell of its face, in O, Ho₂Se at 0.9 Å, O at 1.7 Å, O at 3.0 Å", "the potential has no spin, and was given Y in place of Ho"], "other_endings": [], "bonding": "shortest distance across 2.20 Å (O–Lu, the film's atom first); contacts within 1.17 times their covalent radii and 0.7 Å of both atoms' shortest: O–Lu 3.3 per nm² at 2.20 Å, Ho–S 6.6 per nm² at 2.96–3.10 Å, Se–Rb 3.3 per nm² at 3.15–3.16 Å, Ho–Rb 3.3 per nm² at 3.38–3.55 Å", "structure": {"cell_A": [[7.897, 0.0, 0.0], [-1.974, 7.685, 0.0], [0.0, 0.0, 53.76]], "symbols": "Rb S S Lu Lu S S Rb Rb S S Lu Lu S S Rb Rb S S Lu Lu S S Rb Rb S S Lu Lu S S Rb Rb S S Lu Lu S S Rb Rb S S Lu Lu S S Rb O Ho Se Ho O O Ho Se Ho O O Ho Se Ho O O Ho Se Ho O O Ho Se Ho O O Ho Se Ho O O Ho Se Ho O O Ho Se Ho O O Ho Se Ho O O Ho Se Ho O O Ho Se Ho O O Ho Se Ho O O Ho Se Ho O O Ho Se Ho O", "substrate_atoms": 48, "positions_from_the_learned_potential_A": [[1.94, 4.88, 6.87], [3.92, 7.17, 7.87], [0.03, 7.24, 7.82], [-0.01, 0.79, 8.93], [3.96, 0.83, 8.96], [1.96, 2.6, 9.62], [5.94, 2.55, 9.65], [4.0, 5.05, 10.34], [-0.05, 5.07, 10.3], [5.93, 7.58, 11.34], [1.96, 7.57, 11.35], [1.97, 1.58, 12.17], [5.93, 1.57, 12.17], [3.95, 3.16, 13.08], [0.0, 3.16, 13.08], [5.92, 5.66, 13.86], [1.97, 5.66, 13.86], [1.97, 0.47, 14.64], [5.92, 0.47, 14.64], [3.95, 2.07, 15.55], [-0.0, 2.07, 15.55], [5.92, 3.66, 16.46], [1.97, 3.66, 16.46], [-0.0, 6.16, 17.24], [3.95, 6.16, 17.24], [3.95, 0.98, 18.02], [-0.0, 0.98, 18.02], [5.92, 2.57, 18.93], [1.97, 2.57, 18.93], [0.0, 4.17, 19.84], [3.95, 4.17, 19.84], [1.97, 6.67, 20.62], [5.92, 6.67, 20.62], [5.92, 1.49, 21.4], [1.97, 1.49, 21.4], [0.01, 3.09, 22.34], [3.94, 3.12, 22.29], [1.96, 4.71, 23.25], [5.94, 4.65, 23.21], [4.11, 7.15, 23.96], [-0.16, 7.15, 23.96], [0.01, 1.92, 24.9], [3.94, 2.04, 24.71], [1.96, 3.53, 25.76], [5.93, 3.53, 25.74], [3.98, 5.11, 26.56], [-0.04, 5.11, 26.56], [1.98, 7.36, 26.38], [5.92, 3.13, 46.89], [-0.0, 4.09, 46.37], [5.92, 6.53, 46.49], [5.92, 1.11, 46.02], [-0.0, 2.05, 45.33], [-0.0, 4.65, 44.21], [5.92, 5.65, 43.53], [5.92, 0.26, 43.33], [-0.01, 2.59, 43.19], [5.92, 3.57, 42.54], [5.92, 6.1, 41.25], [-0.0, 7.09, 40.56], [-0.01, 1.71, 40.44], [5.92, 4.01, 40.32], [-0.01, 5.0, 39.63], [-0.0, 7.57, 38.37], [-0.0, 0.88, 37.67], [5.92, 3.18, 37.55], [-0.01, 5.48, 37.44], [5.92, 6.47, 36.74], [-0.0, 1.35, 35.48], [5.92, 2.35, 34.79], [-0.01, 4.65, 34.67], [5.92, 6.95, 34.55], [5.92, 0.26, 33.86], [5.92, 2.81, 32.59], [-0.01, 3.79, 31.89], [5.92, 6.09, 31.69], [5.93, 0.74, 31.63], [-0.01, 1.73, 30.93], [0.0, 4.21, 29.68], [5.92, 5.23, 28.84], [3.96, 7.64, 28.83], [-0.01, 2.17, 28.72], [5.9, 3.05, 27.93], [1.97, 3.13, 46.89], [3.95, 4.09, 46.37], [1.97, 6.53, 46.49], [1.97, 1.11, 46.02], [3.94, 2.05, 45.33], [3.95, 4.65, 44.21], [1.97, 5.65, 43.53], [1.97, 0.26, 43.33], [3.94, 2.59, 43.19], [1.97, 3.57, 42.54], [1.97, 6.1, 41.25], [3.95, 7.09, 40.56], [3.94, 1.71, 40.44], [1.97, 4.01, 40.32], [3.94, 5.0, 39.63], [3.95, 7.57, 38.37], [3.95, 0.88, 37.67], [1.97, 3.18, 37.55], [3.94, 5.48, 37.44], [1.97, 6.47, 36.74], [3.95, 1.35, 35.48], [1.97, 2.35, 34.79], [3.94, 4.65, 34.67], [1.97, 6.95, 34.55], [1.97, 0.26, 33.86], [1.97, 2.81, 32.58], [3.95, 3.81, 31.92], [1.96, 6.09, 31.71], [1.96, 0.74, 31.63], [3.95, 1.74, 30.96], [3.94, 4.24, 29.71], [1.96, 5.14, 28.96], [-0.01, 7.64, 28.83], [3.95, 2.24, 28.8], [1.98, 3.06, 27.94]], "relaxed_positions_A": [[1.94, 4.88, 6.87], [3.92, 7.17, 7.87], [0.03, 7.24, 7.82], [-0.01, 0.79, 8.93], [3.96, 0.83, 8.96], [1.96, 2.6, 9.62], [5.94, 2.55, 9.65], [4.0, 5.05, 10.34], [-0.05, 5.07, 10.3], [5.93, 7.58, 11.34], [1.96, 7.57, 11.35], [1.97, 1.58, 12.17], [5.93, 1.57, 12.17], [3.95, 3.16, 13.08], [0.0, 3.16, 13.08], [5.92, 5.66, 13.86], [1.97, 5.66, 13.86], [1.97, 0.47, 14.64], [5.92, 0.47, 14.64], [3.95, 2.07, 15.55], [0.0, 2.07, 15.55], [5.92, 3.66, 16.46], [1.97, 3.66, 16.46], [0.0, 6.16, 17.24], [3.95, 6.16, 17.24], [3.95, 0.98, 18.02], [0.0, 0.98, 18.02], [5.92, 2.57, 18.93], [1.97, 2.57, 18.93], [0.0, 4.17, 19.84], [3.95, 4.17, 19.84], [1.97, 6.67, 20.62], [5.92, 6.67, 20.62], [5.92, 1.49, 21.4], [1.97, 1.49, 21.4], [0.01, 3.08, 22.34], [3.94, 3.11, 22.3], [1.96, 4.69, 23.26], [5.94, 4.63, 23.21], [4.12, 7.14, 23.96], [-0.17, 7.15, 23.96], [0.0, 1.93, 24.91], [3.94, 2.04, 24.72], [1.96, 3.52, 25.77], [5.93, 3.52, 25.76], [3.98, 5.08, 26.57], [-0.03, 5.09, 26.56], [1.98, 7.33, 26.34], [5.92, 3.13, 46.77], [-0.0, 4.08, 46.25], [5.92, 6.52, 46.37], [5.92, 1.11, 45.9], [-0.0, 2.04, 45.21], [-0.0, 4.65, 44.09], [5.92, 5.65, 43.41], [5.92, 0.25, 43.21], [-0.01, 2.59, 43.07], [5.92, 3.57, 42.42], [5.92, 6.09, 41.13], [-0.0, 7.09, 40.44], [-0.01, 1.7, 40.32], [5.92, 4.0, 40.2], [-0.0, 5.0, 39.51], [-0.0, 7.56, 38.25], [-0.0, 0.87, 37.55], [5.92, 3.17, 37.44], [-0.01, 5.48, 37.32], [5.92, 6.47, 36.62], [-0.0, 1.35, 35.36], [5.92, 2.34, 34.67], [-0.01, 4.65, 34.55], [5.92, 6.95, 34.43], [5.92, 0.26, 33.74], [5.92, 2.81, 32.49], [-0.01, 3.78, 31.81], [5.92, 6.09, 31.61], [5.93, 0.74, 31.54], [-0.01, 1.73, 30.87], [0.0, 4.21, 29.63], [5.93, 5.23, 28.8], [3.96, 7.66, 28.77], [-0.01, 2.19, 28.68], [5.91, 3.07, 27.91], [1.97, 3.13, 46.77], [3.95, 4.08, 46.25], [1.97, 6.52, 46.37], [1.97, 1.11, 45.9], [3.94, 2.04, 45.21], [3.95, 4.65, 44.09], [1.97, 5.65, 43.41], [1.97, 0.25, 43.21], [3.94, 2.59, 43.07], [1.97, 3.57, 42.42], [1.97, 6.09, 41.13], [3.95, 7.09, 40.44], [3.94, 1.7, 40.32], [1.97, 4.0, 40.2], [3.94, 5.0, 39.51], [3.95, 7.56, 38.25], [3.95, 0.87, 37.55], [1.97, 3.17, 37.44], [3.94, 5.48, 37.32], [1.97, 6.47, 36.62], [3.95, 1.35, 35.36], [1.97, 2.34, 34.67], [3.94, 4.65, 34.55], [1.97, 6.95, 34.43], [1.97, 0.26, 33.74], [1.97, 2.81, 32.49], [3.95, 3.8, 31.83], [1.97, 6.09, 31.63], [1.96, 0.75, 31.54], [3.95, 1.74, 30.9], [3.94, 4.24, 29.66], [1.96, 5.13, 28.91], [-0.02, 7.66, 28.77], [3.96, 2.25, 28.76], [1.98, 3.06, 27.92]], "largest_force_eV_per_A": 0.034}, "notes_on_the_results": {"warnings": ["RbLuS₂'s bare levels, and so the dipole, are those of its partly filled plane, and may be far from a real surface's. So may the line-up, where the crystals hardly bond.", "In the slab of Ho₂O₂Se, the elements' potentials have shifted from the bulk's by amounts that differ by 0.33 eV, and their mean places its edges."]}, "run_times": ["structure search with the learned potential PET-MAD and D3 (118 atoms): 227 s on 16 vCPUs (AMD EPYC).", "r²SCAN+rVV10 potentials and edges of a bulk crystal in our DFT code (4 atoms): 9 s on 16 vCPUs (AMD EPYC).", "HSE06 band edges of a bulk crystal in our DFT code, 2 runs (4 to 5 atoms): 22 to 34 s each on 16 vCPUs (AMD EPYC).", "r²SCAN+rVV10 potentials and edges of a bulk crystal in our DFT code (5 atoms): 5 s on 16 vCPUs (AMD EPYC).", "r²SCAN+rVV10 relaxation of a slab in our DFT code, 2 runs (48 to 118 atoms): 66 to 719 s each on 16 vCPUs (Intel Xeon).", "r²SCAN+rVV10 single point of a slab in our DFT code, 2 runs (48 to 118 atoms): 142 to 653 s each on 16 vCPUs (AMD EPYC, Intel Xeon).", "r²SCAN+rVV10 relaxation of a slab in our DFT code (70 atoms): 80 s on 16 vCPUs (Intel Xeon).", "r²SCAN+rVV10 single point of a slab in our DFT code (70 atoms): 106 s on 16 vCPUs (Intel Xeon)."]}